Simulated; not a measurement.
{"subject": "Segregation of Pd to the (10-12)[1-210] symmetric tilt boundary of Ru (hcp)", "series": ["Guests at the (10-12)[1-210] symmetric tilt boundary of Ru (hcp), in which the guest changes", "Pd at the grain boundaries of Ru (hcp), in which the boundary changes", "Pd at the (10-12)[1-210] symmetric tilt boundary of hcp metals, in which the host changes"], "method": "Plane-wave PAW r²SCAN, at a cutoff of 450 eV, with no spin–orbit coupling, zero-point energy or entropy. The periodic cell has 128 sites and one guest for every 0.69 nm² of the boundary, 8.3 Å from its images. Its size is fixed, and its second boundary, whose atoms are held, is 12.7 Å away. The learned potential PET-MAD proposed forms at the boundary from 21 starts. r²SCAN relaxed 6 of those forms, mostly the likeliest to be lowest. The perfect crystal, in a cell of 96 sites, was searched likewise. The starts had the guest both on sites and in holes, and an atom that it replaces goes to the perfect crystal. A guest beside a vacancy wasn't tried, and a large one may lie lower there. Relaxations ran to 0.015 eV/Å, looser than the program's default, on 6 k-points with a Gaussian smearing of 0.25 eV. Each energy is a single point on 36 k-points, at a smearing of 0.15 eV, with a search for lower electronic states, extrapolated to no smearing. In those the program solves a few k-points and interpolates to the rest, which isn't its default, and the search's trials take a coarser mesh. The other cells' meshes are about as dense. The other methods are such single points on r²SCAN's lowest structures, scaled to their own volume of Ru: PBEsol (360 eV, lengths × 0.9954) and RPBE (360 eV, lengths × 1.0116). Neighbours are an element's atoms up to 1.25 times as far as its nearest. A segregation energy is a form's energy less that of the guest's lowest form in the perfect crystal, so a negative one means that the boundary binds it. Whether the guest would dissolve or precipitate isn't tested.", "known_errors": "In our tests on 14 cases in metals, twice the area moved the lowest segregation energy by 0.04 eV on average (6% of the mean size, and at most 0.20 eV), and the change in the work of separation by 0.05 eV on average (5% of the mean size, and at most 0.39 eV). Harder searches on other potentials found a form over 0.05 eV lower, in the bulk or at the boundary, in none of 40 random cases, and on the faces in 1 of 40.", "lab_check": "This sort missed its lab check, of segregation energies in metals. Differences between guests' enthalpies in one metal were off by 0.43 eV, or 139% of their measured size. The median of three of our higher-energy boundaries stood for a polycrystal. Ours is the lowest site's energy at 0 K, while a measurement is made hot, and averages over many sites.", "clean_boundary": {"method": "r²SCAN", "crystal": "hcp", "disorientation_deg": 84.59, "energy_J_m2": 0.97, "excess_volume_A": 0.09, "work_of_separation_J_m2": 5.69, "roomiest_hole_radius_A": 1.89, "roomiest_hole_radius_in_the_bulk_A": 1.89, "repeat_in_coincidence_cells": 1, "found_by": "A search of 2,447 trials on interatomic potentials, ranked by the learned PET-MAD, varied the grains' slide, the boundary's number of atoms and its repeat, at the crystal's composition. r²SCAN relaxed the lowest candidates, and this is the lowest of those that ended soundly, or the simplest that ties with it."}, "in_the_perfect_crystal": [{"form": "in place of Ru", "r²SCAN": {"site_without_the_guest": {"neighbours": "12 Ru at a mean 2.67 Å", "Voronoi_volume_A3": 13.5}, "guest_to_neighbours_A": {"Ru": [2.67, 2.67, 2.67, 2.67, 2.67, 2.67, 2.72, 2.72, 2.72, 2.72, 2.72, 2.72]}, "guest_Voronoi_volume_A3": 13.9, "largest_move_of_the_host_A": 0.03, "guest_Bader_charge_e": -0.28}}], "at_the_boundary": [{"form": "in place of Ru, on the plane (the roomiest site)", "such_places_per_nm2": 5.84, "r²SCAN": {"site_without_the_guest": {"neighbours": "13 Ru at a mean 2.79 Å", "Voronoi_volume_A3": 14.8}, "guest_to_neighbours_A": {"Ru": [2.59, 2.72, 2.72, 2.74, 2.74, 2.74, 2.74, 2.92, 2.92, 2.92, 2.92, 2.96, 2.97]}, "guest_Voronoi_volume_A3": 15.2, "largest_move_of_the_host_A": 0.05, "guest_Bader_charge_e": -0.25, "segregation_energy_eV": -0.33}}, {"form": "in place of Ru, 1.3 Å from the plane", "such_places_per_nm2": 11.68, "r²SCAN": {"site_without_the_guest": {"neighbours": "12 Ru at a mean 2.68 Å", "Voronoi_volume_A3": 13.6}, "guest_to_neighbours_A": {"Ru": [2.65, 2.65, 2.66, 2.66, 2.68, 2.72, 2.72, 2.73, 2.73, 2.74, 2.74, 2.86]}, "guest_Voronoi_volume_A3": 14.1, "largest_move_of_the_host_A": 0.1, "guest_Bader_charge_e": -0.29, "segregation_energy_eV": -0.14}}, {"form": "in place of Ru, 3.4 Å from the plane", "such_places_per_nm2": 11.68, "r²SCAN": {"site_without_the_guest": {"neighbours": "12 Ru at a mean 2.68 Å", "Voronoi_volume_A3": 13.6}, "guest_to_neighbours_A": {"Ru": [2.65, 2.68, 2.68, 2.69, 2.7, 2.7, 2.72, 2.72, 2.74, 2.74, 2.74, 2.75]}, "guest_Voronoi_volume_A3": 14.1, "largest_move_of_the_host_A": 0.06, "guest_Bader_charge_e": -0.27, "segregation_energy_eV": -0.11}}, {"form": "in place of Ru, 1.9 Å from the plane", "such_places_per_nm2": 11.68, "r²SCAN": {"site_without_the_guest": {"neighbours": "12 Ru at a mean 2.69 Å", "Voronoi_volume_A3": 13.6}, "guest_to_neighbours_A": {"Ru": [2.57, 2.57, 2.62, 2.62, 2.63, 2.71, 2.71, 2.73, 2.73, 2.88, 2.94, 2.94]}, "guest_Voronoi_volume_A3": 14.1, "largest_move_of_the_host_A": 0.07, "guest_Bader_charge_e": -0.29, "segregation_energy_eV": -0.08}}, {"form": "in place of Ru, 2.9 Å from the plane", "such_places_per_nm2": 11.68, "r²SCAN": {"site_without_the_guest": {"neighbours": "12 Ru at a mean 2.68 Å", "Voronoi_volume_A3": 13.6}, "guest_to_neighbours_A": {"Ru": [2.62, 2.62, 2.67, 2.68, 2.68, 2.68, 2.68, 2.72, 2.72, 2.75, 2.75, 3.02]}, "guest_Voronoi_volume_A3": 14.1, "largest_move_of_the_host_A": 0.09, "guest_Bader_charge_e": -0.29, "segregation_energy_eV": -0.05}}, {"form": "in place of Ru, on the plane (the tightest site)", "such_places_per_nm2": 5.84, "r²SCAN": {"site_without_the_guest": {"neighbours": "11 Ru at a mean 2.61 Å", "Voronoi_volume_A3": 12.9}, "guest_to_neighbours_A": {"Ru": [2.57, 2.57, 2.57, 2.57, 2.65, 2.65, 2.65, 2.65, 2.65, 2.71, 2.72]}, "guest_Voronoi_volume_A3": 13.3, "largest_move_of_the_host_A": 0.04, "guest_Bader_charge_e": -0.31, "segregation_energy_eV": 0.01}}], "lowest_form": {"segregation_energy_eV": {"r²SCAN": -0.33, "PBEsol": -0.3, "RPBE": -0.33}, "agreement": "The methods agree on the sign. In r²SCAN, PBEsol and RPBE the boundary binds the guest. They span 0.03 eV, or 9% of the largest."}, "cohesion": {"method": "The cell is parted at the weakest cut that was found for the clean boundary (others may be as weak) by 13 Å of vacuum, with a dipole correction, and relaxed. The change in the work of separation is the guest's energy on the faces less that in its lowest form at the boundary (Rice and Wang's measure), so a positive one strengthens it and a negative one embrittles it. This is ideal brittle parting, with no plasticity, and it matters only as far as the guest gathers there. r²SCAN relaxed 3 of the potential's forms on the faces.", "lab_check": "This sort passed its lab check, of the sign of a guest's effect on cohesion in metals. Most of those measurements are loose, and the size of the change is unchecked.", "with_the_guest_in_its_lowest_form_on_or_just_under_either_face": {"form": "added, 0.7 Å beyond the outermost plane of a face", "r²SCAN": {"guest_to_neighbours_A": {"Ru": [2.65, 2.65, 2.69, 2.69, 2.74]}, "largest_move_of_the_host_A": 0.03, "guest_Bader_charge_e": -0.21, "change_in_work_function_eV": -0.08, "segregation_energy_eV": -1.27}, "change_in_work_of_separation_eV_per_guest": {"r²SCAN": -0.93, "PBEsol": -0.89, "RPBE": -0.98}, "at_this_coverage": {"r²SCAN": {"J_m2": -0.22, "percent_of_the_clean_work": -3.8}}, "agreement": "The methods agree on the sign. In r²SCAN, PBEsol and RPBE it lowers the work of separation of the boundary. They span 0.09 eV, or 9% of the largest."}, "with_the_guest_left_where_that_cut_finds_it": {"form": "in place of Ru, 1.3 Å beneath the outermost plane of a face, though open to the vacuum", "r²SCAN": {"site_without_the_guest": {"neighbours": "10 Ru at a mean 2.66 Å", "Voronoi_volume_A3": 17.3}, "guest_to_neighbours_A": {"Ru": [2.64, 2.67, 2.67, 2.72, 2.72, 2.73, 2.74, 2.75, 2.75, 2.79]}, "largest_move_of_the_host_A": 0.07, "guest_Bader_charge_e": -0.28, "change_in_work_function_eV": 0.01, "segregation_energy_eV": -0.53}, "change_in_work_of_separation_eV_per_guest": {"r²SCAN": -0.2, "PBEsol": -0.22, "RPBE": -0.2}, "at_this_coverage": {"r²SCAN": {"J_m2": -0.05, "percent_of_the_clean_work": -0.8}}, "agreement": "The methods agree on the sign. In r²SCAN, PBEsol and RPBE it lowers the work of this parting, which isn't the easiest. They span 0.02 eV, or 9% of the largest."}}, "structure": {"about": "The lowest form at the boundary, relaxed in r²SCAN, in Å, from the guest outwards. The boundary is normal to z.", "cell": [[5.408, 6.333, 0.0], [-5.408, 6.333, 0.0], [0.0, 0.0, 25.388]], "atoms": "Pd 0.00 0.00 0.00; Ru 0.00 -2.59 0.00; Ru -2.72 0.04 0.00; Ru 2.72 0.04 0.00; Ru -1.36 1.96 -1.34; Ru -1.36 1.96 1.34; Ru 1.36 1.97 -1.34; Ru 1.36 1.96 1.34; Ru 1.35 -1.69 -1.96; Ru 1.35 -1.69 1.96; Ru -1.35 -1.69 -1.96; Ru -1.35 -1.69 1.96; Ru 0.00 0.33 -2.95; Ru 0.00 0.33 2.95; Ru -2.70 -2.55 0.00; Ru 2.70 -2.55 0.00; Ru 0.00 3.78 0.00; Ru 2.70 0.32 -2.92; Ru -2.70 0.32 -2.92; Ru 2.70 0.32 2.92; Ru -2.70 0.32 2.92; Ru 0.00 2.90 -3.45; Ru 0.00 2.90 3.45; Ru 1.36 -4.41 -1.31; Ru -1.36 -4.41 -1.31; Ru 1.36 -4.41 1.31; Ru -1.36 -4.41 1.31; Ru 0.00 -3.44 -3.45; Ru 0.00 -3.44 3.45; Ru 1.35 -1.44 -4.54; Ru -1.35 -1.44 -4.54; Ru 1.35 -1.44 4.54; Ru -1.35 -1.44 4.54; Ru 1.35 4.66 -1.95; Ru -1.36 4.66 -1.95; Ru 1.35 4.66 1.95; Ru -1.35 4.66 1.96; Ru 2.71 2.90 -3.44; Ru -2.71 2.90 -3.44; Ru 2.71 2.90 3.44; Ru -2.71 2.90 3.44; Ru 1.35 1.15 -5.03; Ru -1.35 1.15 -5.03; Ru 1.35 1.15 5.04; Ru -1.35 1.15 5.04; Ru -4.06 -1.44 -4.53; Ru 4.06 -1.44 -4.53; Ru 4.05 -1.44 4.54; Ru -4.06 -1.44 4.54; Ru 0.00 -6.29 0.00; Ru 4.05 1.15 -5.03; Ru -4.06 1.15 -5.03; Ru 4.05 1.15 5.03; Ru -4.06 1.15 5.03; Ru 0.00 -0.57 -6.62; Ru 0.00 -0.57 6.62; Ru 0.00 -6.02 -2.92; Ru 0.00 -6.02 2.92; Ru 0.00 3.16 -6.08; Ru 0.00 3.16 6.08; Ru 0.00 -3.17 -6.08; Ru 0.00 -3.17 6.08; Ru 2.70 -0.57 -6.62; Ru -2.71 -0.57 -6.62; Ru 2.70 -0.57 6.62; Ru -2.71 -0.57 6.62; Ru 2.70 3.16 -6.07; Ru -2.71 3.16 -6.07; Ru 2.70 3.16 6.08; Ru -2.70 3.16 6.08; Ru 1.35 1.44 -7.67; Ru -1.35 1.44 -7.67; Ru 1.35 1.44 7.67; Ru -1.35 1.44 7.67; Ru 1.35 -2.30 -8.16; Ru -1.36 -2.30 -8.16; Ru 1.35 -2.30 8.17; Ru -1.35 -2.30 8.17; Ru 0.00 5.76 -6.62; Ru 0.00 5.76 6.62; Ru 4.05 1.44 -7.67; Ru -4.06 1.44 -7.67; Ru 4.05 1.44 7.67; Ru -4.06 1.44 7.67; Ru 1.35 4.03 -8.17; Ru -1.35 4.03 -8.17; Ru -1.35 4.03 8.17; Ru 1.35 4.03 8.17; Ru 0.00 -0.31 -9.25; Ru 0.00 -0.31 9.25; Ru 2.70 -0.31 -9.25; Ru -2.71 -0.31 -9.25; Ru 2.70 -0.31 9.25; Ru -2.71 -0.31 9.25; Ru 0.00 2.27 -9.78; Ru 0.00 2.27 9.78; Ru 2.70 2.27 -9.77; Ru -2.71 2.27 -9.77; Ru 2.70 2.27 9.78; Ru -2.71 2.27 9.78; Ru 0.00 -4.07 -9.77; Ru 0.00 -4.06 9.77; Ru 1.35 -2.07 -10.74; Ru -1.35 -2.07 -10.74; Ru 1.35 -2.07 10.74; Ru -1.35 -2.07 10.74; Ru 0.00 6.02 -9.25; Ru 0.00 6.02 9.25; Ru 1.35 0.66 -11.38; Ru -1.35 0.66 -11.38; Ru 1.35 0.66 11.39; Ru -1.35 0.66 11.39; Ru 1.35 4.27 -10.74; Ru -1.35 4.27 -10.74; Ru 1.35 4.27 10.74; Ru -1.35 4.27 10.74; Ru 4.05 0.66 -11.38; Ru -4.06 0.66 -11.38; Ru 4.05 0.66 11.39; Ru -4.06 0.66 11.39; Ru 0.00 -1.19 -12.69; Ru 0.00 2.56 -12.69; Ru 2.70 -1.19 -12.69; Ru -2.71 -1.19 -12.69; Ru 2.70 2.56 -12.69; Ru -2.71 2.56 -12.69; Ru 0.00 -3.78 -12.69; Ru 0.00 5.15 -12.69"}, "run_times": ["relaxations with the learned potential PET-MAD, which propose the guest's sites, 3 runs (96 to 128 atoms): 80 to 228 s each on 16 vCPUs (AMD EPYC, Intel Xeon).", "r²SCAN relaxation, 13 runs (96 to 128 atoms): 79 to 2,086 s each on 8 vCPUs (AMD EPYC, Intel Xeon).", "r²SCAN single point, with a search for lower electronic states, in the DFT code, 2 runs (96 atoms): 659 to 1,659 s each on 8 vCPUs (AMD EPYC, Intel Xeon).", "PBEsol stresses of the perfect crystal, for its lattice, in the DFT code (2 atoms): 13 s on 16 vCPUs (AMD EPYC).", "PBEsol single point, with a search for lower electronic states, in the DFT code, 2 runs (96 atoms): 295 to 1,427 s each on 8 vCPUs (AMD EPYC, Intel Xeon).", "RPBE stresses of the perfect crystal, for its lattice, in the DFT code (2 atoms): 13 s on 16 vCPUs (AMD EPYC).", "RPBE single point, with a search for lower electronic states, in the DFT code, 2 runs (96 atoms): 255 to 432 s each on 8 vCPUs (AMD EPYC).", "r²SCAN single point, with a search for lower electronic states, in the DFT code, 7 runs (128 atoms): 493 to 2,461 s each on 16 vCPUs (AMD EPYC, Intel Xeon).", "PBEsol single point, with a search for lower electronic states, in the DFT code, 3 runs (128 to 129 atoms): 20 to 29 s each on one H100.", "PBEsol single point, with a search for lower electronic states, in the DFT code, 2 runs (128 atoms): 20 to 27 s each on one H200.", "RPBE single point, with a search for lower electronic states, in the DFT code, 3 runs (128 to 129 atoms): 21 to 35 s each on one H100.", "RPBE single point, with a search for lower electronic states, in the DFT code, 2 runs (128 atoms): 20 to 31 s each on one H200.", "r²SCAN relaxation, 4 runs (128 to 129 atoms): 14 to 17 s each on one H100.", "r²SCAN single point, with a search for lower electronic states, in the DFT code (128 atoms): 62 s on one H200.", "r²SCAN single point, with a search for lower electronic states, in the DFT code, 2 runs (128 to 129 atoms): 79 to 134 s each on one H100."]}